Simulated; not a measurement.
{"material": "Pnma SrNbO₃(100) on R-3m AgScO₂(0001)", "family": "metals on semiconductors and insulators", "design": {"substrate": "AgScO2", "film": "SrNbO3", "fit": 1}, "method": "One abrupt interface between two stoichiometric slabs in vacuum, at 0 K, with the film strained to the substrate. Indices are on the axes of each space group's standard setting. Each crystal was relaxed beforehand in r²SCAN+rVV10 in VASP. The learned potential PET-MAD ranked its faces and endings, and with D3 chose the arrangement, and but for magnetic metals and some other magnets set the film's thinning and inner displacements and each slab's far face, which DFT holds as they are. r²SCAN+rVV10 in our DFT code (PAW, 480 eV, dipole correction) relaxed up to 6 Å on each side of the interface, and the same atoms of each slab alone, for up to three pairs of endings. The values are those of the pair with the highest work of separation less the cost of its two cuts, which is the potential's less what the bare slabs gain in DFT. Band edges are those of the unstrained bulk crystals in HSE06, plus any spin–orbit shift from r²SCAN in VASP, lined up by the atoms' potentials in each slab's middle, and followed to the interface along any field there.", "check_against_measurements": {"summary": "The barriers were compared with published measurements on 249 pairs, whatever face was measured and with a pair's two barriers related by its measured gap, and were 0.45 eV off for electrons and 0.53 for holes (root mean square), with the largest misses on wide gaps. Their differences between two substrates under one metal beat predicting none, though for electrons only narrowly without the gaps of over 5 eV, but those between two metals on one substrate didn't: they were 0.44 eV off against 0.38, though 70% of those measured at 0.2 eV or more had the right sign. The works were compared with those of 62 pairs, mostly from liquid drops on ceramics or glass and then raised by 28% (the median by which the solid metals' calculated surface energies exceed their liquids' measured surface tensions), and were 0.76 J/m² too high on average, most of all on nitrides, SiC and diamond, and their differences were worse than predicting none (1.04 against 0.54 J/m²). The dipole is unchecked. Where two metals' barriers were calculated to differ by 0.65 eV or more, the measured difference was typically a third of that, so a ranking of metals is the calculation's, and may not hold in real contacts. The 25 electron barriers that were calculated at 0.6 eV or less, with 1.5 eV or more for holes, were 0.5 eV too low on average. About a fifth of the library was added after this comparison: most of its magnets, ordered alloys and semimetals, every crystal of over 24 atoms, and those with Pr, Nd or a noble gas. Eleven electron barriers with those metals, seven of them Cr's, were then 0.77 eV off, or 0.43 without Cr on BN, which was 2.2 eV too low. Three more were stopped unfinished.", "properties": {"electron barrier": {"bar": "missed, with an error in a change of substrate of 0.63 eV, against a bar of 0.40 and 1.31 for predicting no change", "least_change_taken_as_resolved": "0.65 eV"}, "hole barrier": {"bar": "missed, with an error in a change of substrate of 0.80 eV, against a bar of 0.40 and 1.71 for predicting no change", "least_change_taken_as_resolved": "0.8 eV"}}, "failed": {"a barrier's change between two metals on one substrate": "an error of 0.44 eV, against a bar of 0.40 and 0.38 for predicting no change", "work of separation": "an error in a change of 1.04 J/m², against a bar of 0.45 and 0.54 for predicting no change"}}, "known_limit": "Against measurements of liquid metals on crystals with a gap, this method's works of separation did worse than predicting no change. They are those of ideal, clean faces, and can be many times the measured ones, above all on diamond, SiC and nitrides. Our DFT code often warns that a k-mesh, which is shifted off Γ, lacks the crystal's symmetry. For 107 bulk crystals with that warning, the HSE06 gaps were within 0.1 eV of VASP's. Its effect on the slabs is untested.", "warnings": ["SrNbO₃ is taken to have no magnetic order, and so has no spin here, whether or not r²SCAN would give it a moment.", "Nothing tests how far the two crystals would react in time, or whether this interface could be grown. Other faces, endings or oxygen contents can give very different values."], "caution": "Some of these results are doubtful; see the notes after them.", "substrate": {"formula": "AgScO2", "space_group": "R-3m", "lattice_lengths_A": [3.199, 3.199, 18.572], "face": "(0001)", "cells_in_the_ending": 2, "outer_planes_before_relaxing": "Ag, O₂ at 2.1 Å", "on_the_relaxed_bare_face": "each element's outermost atom lies at a depth of 0.0 Å for Ag, 1.4 Å for O and 2.4 Å for Sc", "hse06_gap_eV": 3.52, "r2scan_rvv10_gap_without_spin_orbit_coupling_eV": 2.52, "spin_orbit_coupling_included": true, "bare_ionisation_energy_eV": 4.56, "bare_electron_affinity_eV": 1.04}, "film": {"formula": "SrNbO3", "space_group": "Pnma", "lattice_lengths_A": [5.676, 8.051, 5.684], "face": "(100)", "cells_in_the_ending": 1, "outer_planes_before_relaxing": "O₂, Sr₂Nb₂O₂ at 1.3 Å, O₄ at 2.7 Å (the cut goes through a plane of O₄, and leaves it partly filled, with O₂)", "on_the_relaxed_bare_face": "each element's outermost atom lies at a depth of 0.0 Å for O, 0.8 Å for Sr and 1.0 Å for Nb", "note": "The lattice lengths are the unstrained crystal's, and the bare levels the strained film's.", "bare_work_function_eV": 3.03}, "fit": "2 cells of SrNbO₃(100) on 10 of AgScO₂(0001), with [001] along [1-100], in 88.6 Å² and 220 atoms; the film is strained by −0.7% and −2.5% in the plane and +1.8% along its normal", "values": {"electron_barrier_eV": 2.42, "hole_barrier_eV": 1.1, "work_of_separation_J_per_m2": 2.05, "shortest_distance_across_A": 2.39, "interface_dipole_eV": -0.43}, "standard_errors": {}, "definitions": {"electron_barrier_eV": "The substrate's conduction edge less the Fermi level.", "hole_barrier_eV": "The Fermi level less the substrate's valence edge.", "work_of_separation_J_per_m2": "The energy to part the interface into two relaxed slabs, with the film still strained.", "shortest_distance_across_A": "The shortest distance between an atom of the substrate and one of the film.", "interface_dipole_eV": "How far joining raises the film's levels against the substrate's, from where a common vacuum level puts them."}, "search": ["the learned potential PET-MAD, with D3's dispersion, relaxed 48 placings of 3 pairs of endings, and has a work of separation of 1.74 J/m² for this one", "AgScO₂(0001) is made neutral by a partly filled outer plane, and ends, before relaxing and in 2 cells of its face, in Ag, O₂ at 2.1 Å", "SrNbO₃ ends, before relaxing and in one cell of its face, in O₂, Sr₂Nb₂O₂ at 1.3 Å, O₄ at 2.7 Å (the cut goes through a plane of O₄, and leaves it partly filled, with O₂)"], "other_endings": ["in the same DFT with SrNbO₃ ending in Sr, O₄ at 1.4 Å, Sr₂Nb₂O₂ at 2.8 Å (the cut goes through a plane of Sr₂Nb₂O₂, and leaves it partly filled, with Sr), which ranks 0.08 J/m² behind: electron barrier 0.92 eV, hole barrier 2.61 eV, dipole +0.19 eV and work of separation 1.91 J/m², with a bare work function of 2.14 eV for SrNbO₃ and O–Ag nearest across (its joined cell's furthest atom, of Ag, moved 2.88 Å; less sure, for a field in a slab, states deep in a bare slab's gap, a rearranged joined cell and a rearranged bare slab)", "in the same DFT with SrNbO₃ ending in SrNb₂O₂, O₄ at 1.4 Å, Sr₂Nb₂O₂ at 2.9 Å (the cut goes through a plane of Sr₂Nb₂O₂, and leaves it partly filled, with SrNb₂O₂), which ranks 0.17 J/m² behind: electron barrier 1.37 eV, hole barrier 2.15 eV, dipole −0.16 eV and work of separation 1.81 J/m², with a bare work function of 2.25 eV for SrNbO₃ and O–Ag nearest across (its joined cell's furthest atom, of Sr, moved 1.91 Å; less sure, for a field in a slab, states deep in a bare slab's gap, a rearranged joined cell, a rearranged bare slab and the start of a reaction or of mixing)"], "bonding": "shortest distance across 2.39 Å (Sr–O, the film's atom first); contacts within 1.17 times their covalent radii and 0.7 Å of both atoms' shortest: Sr–O 6.8 per nm² at 2.39–2.58 Å, Sr–Ag 6.8 per nm² at 2.72–3.26 Å, Nb–Ag 6.8 per nm² at 2.77–3.24 Å, Sr–Sc 1.1 per nm² at 3.10 Å", "structure": {"cell_A": [[-4.799, -2.771, 0.0], [7.998, -13.854, 0.0], [0.0, 0.0, 46.08]], "symbols": "Ag O O Sc Sc O O Ag Ag O O Sc Sc O O Ag Ag O O Sc Sc O O Ag Ag O O Sc Sc O O Ag Ag O O Sc Sc O O Ag Ag O O Sc Sc O O Ag Ag O O Sc Sc O O Ag Ag O O Sc Sc O O Ag Ag O O Sc Sc O O Ag Ag O O Sc Sc O O Ag Ag O O Sc Sc O O Ag Ag O O Sc Sc O O Ag Ag O O Sc Sc O O Ag Ag O O Sc Sc O O Ag Ag O O Sc Sc O O Ag O O Sr O Nb Nb O Sr O O O O Sr O Nb Nb O Sr O O O O Sr O Nb Nb O Sr O O O O Sr O Nb Nb O Sr O O O O Sr O Nb Nb O Sr O O O O Sr O Nb Nb O Sr O O O O Sr O Nb Nb O Sr O O O O Sr O Nb Nb O Sr O O O O Sr O Nb Nb O Sr O O O O Sr O Nb Nb O Sr O O", "substrate_atoms": 120, "positions_from_the_learned_potential_A": [[1.7, -11.94, 6.71], [3.19, -11.08, 8.18], [0.01, -11.07, 8.1], [4.78, -10.16, 9.11], [1.62, -10.14, 9.24], [1.57, -12.02, 10.2], [3.22, -9.22, 10.19], [3.2, -9.24, 12.25], [1.6, -12.01, 12.25], [3.2, -9.24, 14.32], [1.6, -12.01, 14.32], [4.8, -8.31, 15.35], [3.2, -11.08, 15.35], [1.6, -10.16, 16.38], [4.8, -10.16, 16.38], [4.8, -10.16, 18.44], [1.6, -10.16, 18.44], [4.84, -10.14, 20.47], [1.56, -10.19, 20.5], [1.61, -12.0, 21.64], [3.18, -9.26, 21.43], [3.25, -11.07, 22.49], [4.75, -8.35, 22.56], [4.24, -9.73, 24.31], [0.1, -9.17, 6.71], [1.59, -8.31, 8.18], [-1.59, -8.3, 8.1], [3.18, -7.39, 9.11], [0.02, -7.37, 9.24], [-0.03, -9.25, 10.2], [1.62, -6.45, 10.19], [1.6, -6.47, 12.25], [0.0, -9.24, 12.25], [1.6, -6.47, 14.32], [-0.0, -9.24, 14.32], [3.2, -5.54, 15.35], [1.6, -8.31, 15.35], [0.0, -7.39, 16.38], [3.2, -7.39, 16.38], [3.2, -7.39, 18.44], [0.0, -7.39, 18.44], [3.21, -7.38, 20.47], [-0.05, -7.41, 20.5], [-0.04, -9.26, 21.6], [1.57, -6.47, 21.43], [1.59, -8.32, 22.46], [3.14, -5.56, 22.56], [2.27, -7.9, 24.45], [-1.5, -6.4, 6.71], [-0.01, -5.54, 8.18], [-3.19, -5.53, 8.1], [1.58, -4.62, 9.11], [-1.58, -4.6, 9.24], [-1.63, -6.48, 10.2], [0.02, -3.68, 10.19], [0.0, -3.69, 12.25], [-1.6, -6.47, 12.25], [-0.0, -3.69, 14.32], [-1.6, -6.47, 14.32], [1.6, -2.77, 15.35], [0.0, -5.54, 15.35], [-1.6, -4.62, 16.38], [1.6, -4.62, 16.38], [1.6, -4.62, 18.44], [-1.6, -4.62, 18.44], [1.63, -4.59, 20.47], [-1.63, -4.63, 20.5], [-1.59, -6.46, 21.64], [-0.0, -3.7, 21.41], [0.04, -5.51, 22.49], [1.55, -2.78, 22.57], [1.67, -5.29, 24.31], [-3.1, -3.63, 6.71], [-1.61, -2.77, 8.18], [3.21, -16.61, 8.1], [-0.02, -1.85, 9.11], [4.82, -15.68, 9.24], [-3.23, -3.71, 10.2], [6.42, -14.76, 10.19], [-1.6, -0.92, 12.25], [-3.2, -3.69, 12.25], [-1.6, -0.92, 14.32], [-3.2, -3.69, 14.32], [0.0, -0.0, 15.35], [-1.6, -2.77, 15.35], [-3.2, -1.85, 16.38], [0.0, -1.85, 16.38], [0.0, -1.85, 18.44], [-3.2, -1.85, 18.44], [0.01, -1.81, 20.49], [4.81, -15.69, 20.52], [-3.17, -3.69, 21.56], [6.4, -14.78, 21.58], [-1.56, -2.77, 22.57], [-4.77, -2.76, 22.6], [0.06, -3.02, 24.28], [3.3, -14.71, 6.71], [4.79, -13.85, 8.18], [1.61, -13.84, 8.1], [6.38, -12.93, 9.11], [3.22, -12.91, 9.24], [3.17, -14.79, 10.2], [4.82, -11.99, 10.19], [4.8, -12.01, 12.25], [3.2, -14.78, 12.25], [4.8, -12.01, 14.32], [3.2, -14.78, 14.32], [6.4, -11.08, 15.35], [4.8, -13.85, 15.35], [3.2, -12.93, 16.38], [6.4, -12.93, 16.38], [6.4, -12.93, 18.44], [3.2, -12.93, 18.44], [6.44, -12.94, 20.49], [3.17, -12.95, 20.5], [3.21, -14.76, 21.56], [4.79, -12.01, 21.41], [4.82, -13.82, 22.58], [6.36, -11.13, 22.57], [5.39, -12.27, 24.29], [4.35, -8.94, 39.37], [2.43, -5.59, 39.37], [1.64, -12.88, 38.6], [1.75, -8.21, 38.35], [5.08, -13.23, 38.34], [3.06, -9.75, 38.35], [4.04, -11.51, 38.27], [-0.41, -9.46, 38.25], [1.63, -10.77, 37.08], [3.47, -13.97, 37.09], [3.83, -9.17, 36.61], [1.95, -5.94, 36.6], [3.88, -11.59, 35.59], [-0.32, -9.41, 35.5], [2.52, -14.69, 35.47], [0.52, -11.24, 35.47], [1.36, -13.05, 35.4], [1.93, -8.11, 35.31], [1.91, -10.6, 34.14], [3.77, -13.8, 34.15], [4.17, -8.96, 33.87], [2.32, -5.75, 33.87], [1.54, -12.95, 32.67], [1.75, -8.21, 32.59], [4.92, -13.31, 32.56], [2.92, -9.85, 32.56], [4.09, -11.48, 32.53], [-0.5, -9.51, 32.47], [1.68, -10.73, 31.25], [3.53, -13.95, 31.26], [3.98, -9.11, 31.01], [2.08, -5.84, 31.0], [3.94, -11.61, 29.7], [-0.36, -9.43, 29.81], [2.53, -14.71, 29.62], [0.53, -11.22, 29.61], [1.4, -13.03, 29.64], [1.94, -8.1, 29.61], [2.0, -10.46, 28.64], [3.93, -13.86, 28.57], [4.24, -8.91, 28.07], [2.39, -5.7, 28.07], [1.43, -13.1, 26.75], [1.63, -8.28, 27.21], [4.85, -13.44, 26.73], [2.78, -9.95, 26.72], [3.89, -11.55, 27.12], [-0.56, -9.55, 26.5], [1.45, -10.8, 25.89], [3.46, -14.26, 25.94], [0.35, -2.01, 39.37], [6.43, -12.52, 39.37], [-2.36, -5.96, 38.6], [5.75, -15.14, 38.35], [1.08, -6.31, 38.34], [-0.94, -2.82, 38.35], [0.04, -4.58, 38.27], [3.59, -16.39, 38.25], [-2.37, -3.84, 37.08], [-0.53, -7.05, 37.09], [-0.17, -2.24, 36.61], [5.95, -12.87, 36.6], [-0.12, -4.67, 35.59], [3.68, -16.33, 35.5], [-1.48, -7.76, 35.47], [-3.48, -4.31, 35.47], [-2.64, -6.13, 35.4], [5.93, -15.04, 35.31], [-2.09, -3.67, 34.14], [-0.23, -6.88, 34.15], [0.17, -2.03, 33.87], [6.32, -12.67, 33.87], [-2.46, -6.02, 32.67], [5.75, -15.14, 32.59], [0.92, -6.38, 32.56], [-1.08, -2.92, 32.56], [0.09, -4.55, 32.53], [3.5, -16.44, 32.47], [-2.32, -3.81, 31.25], [-0.47, -7.02, 31.26], [-0.03, -2.17, 31.03], [6.09, -12.78, 31.03], [-0.09, -4.61, 29.7], [3.62, -16.36, 29.84], [-1.47, -7.76, 29.61], [-3.49, -4.29, 29.62], [-2.59, -6.1, 29.64], [5.99, -15.01, 29.55], [-2.05, -3.49, 28.58], [-0.07, -6.86, 28.64], [0.2, -2.14, 28.18], [6.24, -12.6, 28.18], [-2.64, -6.05, 26.75], [6.18, -14.9, 26.64], [0.78, -6.47, 26.71], [-1.21, -2.94, 26.72], [-0.07, -4.68, 27.12], [3.46, -16.47, 24.87], [-2.62, -3.71, 25.94], [-0.64, -7.18, 25.89]], "relaxed_positions_A": [[1.7, -11.94, 6.71], [3.19, -11.08, 8.18], [0.01, -11.07, 8.1], [4.78, -10.16, 9.11], [1.62, -10.14, 9.24], [1.57, -12.02, 10.2], [3.22, -9.22, 10.19], [3.2, -9.24, 12.25], [1.6, -12.01, 12.25], [3.2, -9.24, 14.32], [1.6, -12.01, 14.32], [4.8, -8.31, 15.35], [3.2, -11.08, 15.35], [1.6, -10.16, 16.38], [4.8, -10.16, 16.38], [4.8, -10.16, 18.44], [1.6, -10.16, 18.44], [4.78, -10.17, 20.53], [1.58, -10.23, 20.5], [1.56, -12.03, 21.68], [3.16, -9.28, 21.51], [3.18, -11.07, 22.58], [4.73, -8.25, 22.59], [4.05, -9.98, 24.39], [0.1, -9.17, 6.71], [1.59, -8.31, 8.18], [-1.59, -8.3, 8.1], [3.18, -7.39, 9.11], [0.02, -7.37, 9.24], [-0.03, -9.25, 10.2], [1.62, -6.45, 10.19], [1.6, -6.47, 12.25], [0.0, -9.24, 12.25], [1.6, -6.47, 14.32], [0.0, -9.24, 14.32], [3.2, -5.54, 15.35], [1.6, -8.31, 15.35], [0.0, -7.39, 16.38], [3.2, -7.39, 16.38], [3.2, -7.39, 18.44], [0.0, -7.39, 18.44], [3.1, -7.44, 20.48], [-0.07, -7.37, 20.5], [-0.06, -9.27, 21.28], [1.54, -6.47, 21.53], [1.49, -8.38, 22.54], [3.23, -5.65, 22.59], [2.49, -7.72, 24.5], [-1.5, -6.4, 6.71], [-0.01, -5.54, 8.18], [-3.19, -5.53, 8.1], [1.58, -4.62, 9.11], [-1.58, -4.6, 9.24], [-1.63, -6.48, 10.2], [0.02, -3.68, 10.19], [0.0, -3.69, 12.25], [-1.6, -6.47, 12.25], [0.0, -3.69, 14.32], [-1.6, -6.47, 14.32], [1.6, -2.77, 15.35], [0.0, -5.54, 15.35], [-1.6, -4.62, 16.38], [1.6, -4.62, 16.38], [1.6, -4.62, 18.44], [-1.6, -4.62, 18.44], [1.59, -4.63, 20.53], [-1.63, -4.68, 20.53], [-1.65, -6.5, 21.69], [-0.06, -3.73, 21.54], [-0.0, -5.56, 22.59], [1.51, -2.79, 22.61], [1.22, -5.31, 24.45], [-3.1, -3.63, 6.71], [-1.61, -2.77, 8.18], [3.21, -16.61, 8.1], [-0.02, -1.85, 9.11], [4.82, -15.68, 9.24], [-3.23, -3.71, 10.2], [6.42, -14.76, 10.19], [-1.6, -0.92, 12.25], [-3.2, -3.69, 12.25], [-1.6, -0.92, 14.32], [-3.2, -3.69, 14.32], [0.0, 0.0, 15.35], [-1.6, -2.77, 15.35], [-3.2, -1.85, 16.38], [0.0, -1.85, 16.38], [0.0, -1.85, 18.44], [-3.2, -1.85, 18.44], [-0.04, -1.88, 20.51], [4.77, -15.71, 20.49], [-3.23, -3.73, 21.48], [6.38, -14.79, 21.55], [-1.69, -2.75, 22.6], [-4.79, -2.77, 22.59], [0.23, -2.6, 24.44], [3.3, -14.71, 6.71], [4.79, -13.85, 8.18], [1.61, -13.84, 8.1], [6.38, -12.93, 9.11], [3.22, -12.91, 9.24], [3.17, -14.79, 10.2], [4.82, -11.99, 10.19], [4.8, -12.01, 12.25], [3.2, -14.78, 12.25], [4.8, -12.01, 14.32], [3.2, -14.78, 14.32], [6.4, -11.08, 15.35], [4.8, -13.85, 15.35], [3.2, -12.93, 16.38], [6.4, -12.93, 16.38], [6.4, -12.93, 18.44], [3.2, -12.93, 18.44], [6.35, -12.95, 20.51], [3.13, -12.94, 20.53], [3.15, -14.79, 21.49], [4.74, -12.04, 21.54], [4.77, -13.94, 22.62], [6.33, -11.14, 22.61], [5.79, -12.3, 24.46], [4.51, -8.84, 39.56], [2.58, -5.49, 39.55], [1.79, -12.78, 38.79], [1.91, -8.11, 38.54], [5.23, -13.13, 38.53], [3.21, -9.65, 38.54], [4.19, -11.41, 38.46], [-0.26, -9.36, 38.44], [1.78, -10.67, 37.27], [3.62, -13.87, 37.27], [3.98, -9.07, 36.8], [2.11, -5.84, 36.79], [4.03, -11.49, 35.78], [-0.17, -9.31, 35.69], [2.67, -14.59, 35.66], [0.67, -11.14, 35.66], [1.51, -12.96, 35.58], [2.08, -8.01, 35.5], [2.06, -10.5, 34.33], [3.92, -13.7, 34.34], [4.32, -8.86, 34.06], [2.47, -5.65, 34.06], [1.69, -12.85, 32.86], [1.9, -8.11, 32.78], [5.07, -13.21, 32.75], [3.07, -9.75, 32.75], [4.24, -11.38, 32.72], [-0.34, -9.41, 32.66], [1.83, -10.64, 31.44], [3.68, -13.85, 31.45], [4.1, -8.99, 31.22], [2.23, -5.76, 31.2], [4.09, -11.48, 29.82], [-0.23, -9.34, 30.0], [2.66, -14.6, 29.8], [0.65, -11.14, 29.78], [1.59, -12.91, 29.96], [2.07, -8.04, 29.82], [2.11, -10.37, 28.81], [4.04, -13.73, 28.74], [4.43, -9.04, 28.36], [2.36, -5.47, 28.36], [1.54, -12.99, 26.71], [2.07, -8.07, 27.35], [4.97, -13.41, 26.9], [2.88, -9.86, 26.91], [3.96, -11.48, 27.18], [0.11, -9.23, 24.37], [1.49, -10.57, 26.06], [3.64, -14.06, 25.91], [0.51, -1.91, 39.56], [6.58, -12.42, 39.55], [-2.21, -5.86, 38.79], [5.9, -15.04, 38.54], [1.23, -6.21, 38.53], [-0.79, -2.72, 38.54], [0.19, -4.48, 38.46], [3.74, -16.29, 38.44], [-2.22, -3.74, 37.27], [-0.38, -6.95, 37.27], [-0.02, -2.14, 36.8], [6.11, -12.77, 36.79], [0.03, -4.57, 35.78], [3.83, -16.23, 35.69], [-1.33, -7.66, 35.66], [-3.32, -4.21, 35.66], [-2.49, -6.03, 35.58], [6.08, -14.94, 35.5], [-1.93, -3.57, 34.33], [-0.08, -6.78, 34.34], [0.32, -1.93, 34.06], [6.47, -12.57, 34.06], [-2.31, -5.92, 32.86], [5.9, -15.04, 32.78], [1.07, -6.28, 32.75], [-0.93, -2.82, 32.75], [0.24, -4.45, 32.72], [3.65, -16.34, 32.66], [-2.17, -3.71, 31.44], [-0.32, -6.92, 31.45], [0.1, -2.06, 31.21], [6.24, -12.7, 31.21], [0.07, -4.53, 29.83], [3.78, -16.26, 29.99], [-1.36, -7.68, 29.8], [-3.34, -4.2, 29.78], [-2.4, -5.97, 29.96], [6.11, -14.93, 29.68], [-1.91, -3.39, 28.78], [0.04, -6.79, 28.78], [0.43, -2.12, 28.37], [6.35, -12.42, 28.38], [-2.45, -6.09, 26.69], [6.1, -14.96, 27.0], [0.95, -6.56, 26.95], [-1.05, -3.0, 26.86], [-0.02, -4.64, 27.17], [4.64, -15.82, 24.32], [-2.37, -3.71, 25.91], [-0.38, -7.33, 26.06]], "largest_force_eV_per_A": 0.05}, "notes_on_the_results": {"warnings": ["Alone, the slab of AgScO₂ has states deep in its gap, as a face that isn't fully reconstructed does. Its bare levels, the dipole and the work may therefore be far from a real surface's, and so may the line-up where the crystals hardly bond.", "The joined cell has rearranged, moving an atom of Ag in AgScO₂ by 1.9 Å and an atom of Sr in SrNbO₃ by 2.8 Å, and another search could end elsewhere.", "The crystals have begun to react or mix, and the values include that. These atoms have lost at least half of their shortest bonds to their own crystal, and are bonded to the other: 2 Sr of SrNbO₃ (from O to O).", "Alone, the slab of AgScO₂ has rearranged, moving an atom of Ag by 1.8 Å. Its bare levels are that slab's, and the work is measured against it."]}, "run_times": ["structure search with the learned potential PET-MAD and D3 (220 atoms): 604 s on 16 vCPUs (Intel Xeon).", "r²SCAN+rVV10 potentials and edges of a bulk crystal in our DFT code (4 atoms): 5 s on 16 vCPUs (AMD EPYC).", "HSE06 band edges of a bulk crystal in our DFT code (4 atoms): 9 s on 16 vCPUs (AMD EPYC).", "r²SCAN+rVV10 relaxation of a slab in our DFT code, 4 runs (100 to 220 atoms): 202 to 3,340 s each on 16 vCPUs (AMD EPYC, Intel Xeon).", "r²SCAN+rVV10 single point of a slab in our DFT code, 2 runs (220 atoms): 214 to 333 s each on 60 vCPUs (Intel Xeon).", "r²SCAN+rVV10 single point of a slab in our DFT code, 2 runs (100 to 120 atoms): 105 to 149 s each on 16 vCPUs (Intel Xeon).", "r²SCAN+rVV10 relaxation of a slab in our DFT code, 5 runs (100 to 220 atoms): 758 to 13,716 s each on 16 vCPUs (AMD EPYC, Intel Xeon).", "r²SCAN+rVV10 single point of a slab in our DFT code, 2 runs (100 atoms): 379 to 418 s each on 16 vCPUs (Intel Xeon).", "r²SCAN+rVV10 single point of a slab in our DFT code (220 atoms): 1,393 s on 60 vCPUs (Intel Xeon)."]}